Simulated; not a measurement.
{"material": "Fd-3m MgAl₂O₄(100) on I4/mmm Ba₃In₂O₆(001)", "family": "junctions of semiconductors and insulators", "design": {"substrate": "Ba3In2O6", "film": "MgAl2O4", "fit": 1}, "method": "One abrupt interface between two stoichiometric slabs in vacuum, at 0 K, with the film strained to the substrate. Indices are on the axes of each space group's standard setting. Each crystal was relaxed beforehand in r²SCAN+rVV10 in VASP. The learned potential PET-MAD ranked its faces and endings, and with D3 chose the arrangement, and but for magnetic metals and some other magnets set the film's thinning and inner displacements and each slab's far face, which DFT holds as they are. r²SCAN+rVV10 in our DFT code (PAW, 480 eV, dipole correction) relaxed up to 6 Å on each side of the interface, and the same atoms of each slab alone, for up to three pairs of endings. The values are those of the pair with the highest work of separation less the cost of its two cuts, which is the potential's less what the bare slabs gain in DFT. That pair's bare film is then compared, by its shape, with a table, made once beforehand, of the substrates that this library's calculations relaxed for the same cut of its face. Here the most like of them lies clearly above the lowest in a cell that tiles this one, of those with no more paired anions. So the film is also started from that lowest slab, strained to fit, and relaxed and run in the same way as the search's. It ends 0.83 J/m² lower, so the work of separation, the film's bare levels and the dipole are that film's. The field that carries the film's band edges to the interface in the joined cell is still fitted with the search's own film. Band edges are those of the unstrained bulk crystals in HSE06, plus any spin–orbit shift, lined up by the atoms' potentials in each slab's middle, and followed to the interface along any field there. The spin–orbit shifts of Ba₃In₂O₆ are from r²SCAN in VASP.", "check_against_measurements": {"summary": "The valence offsets were compared with published measurements on 103 pairs, whatever face was measured, and the conduction offsets on 40, many of them derived from measured gaps. They were 0.91 and 0.93 eV off (root mean square). Half of the valence offsets were within 0.38 eV, but 19 missed by over 1 eV, and the worst by 3.9 eV. Sorted afterwards, those with a face that is said to be made neutral by a partly filled plane, or with a warning of a field, did no better than predicting no change, and those with a gap of over 6 eV were about 1.2 eV off. The work and the dipole are unchecked. About a fifth of the library was added after this comparison: most of its magnets, ordered alloys and semimetals, every crystal of over 24 atoms, and those with Pr, Nd or a noble gas.", "properties": {"valence offset": {"bar": "missed, with a mean error in a change of 0.92 eV, against a bar of 0.35 and 1.76 for predicting no change", "least_change_taken_as_resolved": "0.95 eV"}, "conduction offset": {"bar": "missed, with a mean error in a change of 0.70 eV, against a bar of 0.35 and 1.42 for predicting no change", "least_change_taken_as_resolved": "0.95 eV"}}}, "known_limit": "Our DFT code often warns that a k-mesh, which is shifted off Γ, lacks the crystal's symmetry. For 107 bulk crystals with that warning, the HSE06 gaps were within 0.1 eV of VASP's. Its effect on the slabs is untested.", "warnings": ["Nothing tests how far the two crystals would react in time, or whether this interface could be grown. Other faces, endings or oxygen contents can give very different values."], "caution": "Some of these results are doubtful; see the notes after them.", "substrate": {"formula": "Ba3In2O6", "space_group": "I4/mmm", "lattice_lengths_A": [4.193, 4.193, 21.545], "face": "(001)", "cells_in_the_ending": 1, "outer_planes_before_relaxing": "O, Ba at 0.3 Å, In at 2.1 Å, O₂ at 2.5 Å", "on_the_relaxed_bare_face": "each element's outermost atom lies at a depth of 0.0 Å for O, 0.3 Å for Ba and 2.0 Å for In", "hse06_gap_eV": 2.12, "r2scan_rvv10_gap_without_spin_orbit_coupling_eV": 1.33, "spin_orbit_coupling_included": true, "bare_ionisation_energy_eV": 5.02, "bare_electron_affinity_eV": 2.9}, "film": {"formula": "MgAl2O4", "space_group": "Fd-3m", "lattice_lengths_A": [8.062, 8.062, 8.062], "face": "(100)", "cells_in_the_ending": 1, "outer_planes_before_relaxing": "AlO₂, Mg at 1.1 Å, Al₂O₄ at 2.1 Å (the cut goes through a plane of Al₂O₄, and leaves it partly filled, with AlO₂)", "on_the_relaxed_bare_face": "each element's outermost atom lies at a depth of 0.0 Å for O, 1.0 Å for Al and 1.3 Å for Mg", "note": "The lattice lengths are the unstrained crystal's, and the bare levels the strained film's.", "hse06_gap_eV": 7.27, "r2scan_rvv10_gap_without_spin_orbit_coupling_eV": 6.22, "spin_orbit_coupling_included": false, "bare_ionisation_energy_eV": 8.86, "bare_electron_affinity_eV": 1.59}, "fit": "1 cell of MgAl₂O₄(100) on 2 of Ba₃In₂O₆(001), with [01-1] along [1-10], in 35.2 Å² and 129 atoms; the film is strained by +4.0% and +4.0% in the plane and −4.5% along its normal", "values": {"valence_offset_eV": null, "conduction_offset_eV": null, "work_of_separation_J_per_m2": null, "shortest_distance_across_A": null, "interface_dipole_eV": null, "alignment": null}, "standard_errors": {}, "definitions": {"valence_offset_eV": "The film's valence edge less the substrate's.", "conduction_offset_eV": "The film's conduction edge less the substrate's.", "work_of_separation_J_per_m2": "The energy to part the interface into two relaxed slabs, with the film still strained.", "shortest_distance_across_A": "The shortest distance between an atom of the substrate and one of the film.", "interface_dipole_eV": "How far joining raises the film's levels against the substrate's, from where a common vacuum level puts them."}, "search": ["Ba₃In₂O₆ ends, before relaxing and in one cell of its face, in O, Ba at 0.3 Å, In at 2.1 Å, O₂ at 2.5 Å", "MgAl₂O₄ ends, before relaxing and in one cell of its face, in AlO₂, Mg at 1.1 Å, Al₂O₄ at 2.1 Å (the cut goes through a plane of Al₂O₄, and leaves it partly filled, with AlO₂)"], "other_endings": [], "bonding": null, "structure": {"cell_A": [[4.193, 4.193, 0.0], [-4.193, 4.193, 0.0], [0.0, 0.0, 64.0]], "symbols": "O Ba In O O Ba O O In Ba O O Ba In O O Ba O O In Ba O O Ba In O O Ba O O In Ba O O Ba In O O Ba O O In Ba O O Ba In O O Ba O O In Ba O O Ba In O O Ba O O In Ba O O Al O Mg O O Al Al O O Mg O O Al Al O O Mg O O Al Al O O Mg O O Al Al O O Mg O O Al Al O O Mg O O Al Al O O Mg O O Al Al O O Mg O O Al Al O O Mg O Al O", "substrate_atoms": 66, "positions_from_the_learned_potential_A": [[2.09, 2.1, 7.37], [0.0, 8.38, 7.7], [2.1, 2.1, 9.43], [-2.1, 4.19, 9.83], [-0.0, 2.1, 9.83], [-0.0, 8.38, 11.64], [-2.1, 4.19, 13.46], [0.0, 2.1, 13.46], [2.1, 2.1, 13.85], [0.0, 0.0, 15.59], [2.1, 2.1, 15.93], [0.0, 0.0, 18.14], [2.1, 2.1, 18.48], [4.19, 4.19, 20.22], [0.0, 2.1, 20.62], [-2.1, 4.19, 20.62], [2.1, 2.1, 22.42], [0.0, 2.1, 24.23], [-2.1, 4.19, 24.23], [0.0, 0.0, 24.62], [2.1, 2.1, 26.37], [4.19, 4.19, 26.7], [2.1, 2.1, 28.91], [0.0, 0.0, 29.25], [2.1, 2.1, 30.99], [-2.1, 4.19, 31.39], [0.0, 2.1, 31.39], [-0.0, 0.0, 33.18], [-2.09, 4.2, 35.08], [0.01, 2.07, 34.93], [2.1, 2.1, 35.36], [4.09, 4.18, 37.08], [1.97, 2.44, 37.47], [-2.1, 2.1, 7.37], [0.0, 4.19, 7.7], [-2.1, 2.1, 9.43], [2.1, 4.19, 9.83], [-0.0, 6.29, 9.83], [-0.0, 4.19, 11.64], [2.1, 4.19, 13.46], [0.0, 6.29, 13.46], [-2.1, 2.1, 13.85], [0.0, 4.19, 15.59], [2.1, 6.29, 15.93], [0.0, 4.19, 18.14], [2.1, 6.29, 18.48], [-0.0, 4.19, 20.22], [0.0, 6.29, 20.62], [2.1, 4.19, 20.62], [2.1, 6.29, 22.42], [0.0, 6.29, 24.23], [2.1, 4.19, 24.23], [0.0, 4.19, 24.62], [2.1, 6.29, 26.37], [-0.0, 4.19, 26.7], [-2.1, 2.1, 28.91], [0.0, 4.19, 29.25], [2.1, 6.29, 30.99], [2.1, 4.19, 31.39], [0.0, 6.29, 31.39], [0.0, 4.2, 33.18], [2.08, 4.21, 34.99], [0.01, 6.3, 35.08], [-2.08, 2.11, 35.49], [0.07, 4.07, 37.1], [-1.73, 2.14, 37.56], [-3.54, 3.99, 56.63], [0.22, 1.26, 56.0], [-0.51, 2.79, 56.11], [-2.52, 2.83, 55.54], [2.23, 3.37, 54.42], [0.63, 1.48, 54.28], [0.32, 3.58, 54.41], [-1.66, 5.77, 54.1], [-1.59, 3.86, 54.15], [0.27, 5.58, 54.37], [3.49, 4.49, 53.33], [-1.46, 5.6, 52.31], [0.28, 3.74, 52.46], [0.48, 5.67, 52.39], [-1.66, 3.59, 52.34], [2.4, 5.8, 52.33], [0.58, 7.61, 52.3], [1.45, 2.56, 51.39], [-1.8, 3.43, 50.49], [0.59, 5.81, 50.49], [0.44, 7.76, 50.44], [2.54, 5.67, 50.44], [2.68, 3.71, 50.39], [0.3, 1.34, 50.39], [-0.6, 4.62, 49.47], [2.68, 5.52, 48.56], [0.31, 7.91, 48.56], [0.44, 1.47, 48.51], [2.54, 3.57, 48.51], [-1.79, 5.81, 48.46], [0.58, 3.43, 48.46], [1.49, 6.71, 47.55], [2.4, 3.43, 46.64], [0.59, 1.61, 46.64], [0.44, 3.57, 46.59], [-1.65, 5.67, 46.59], [-1.51, 3.71, 46.54], [0.3, 5.53, 46.54], [3.59, 4.62, 45.63], [-1.51, 5.52, 44.72], [0.31, 3.72, 44.72], [0.44, 5.67, 44.66], [-1.65, 3.57, 44.66], [2.4, 5.81, 44.61], [0.58, 7.62, 44.61], [1.45, 2.48, 43.72], [-1.77, 3.44, 42.76], [0.59, 5.78, 42.8], [0.43, 7.73, 42.76], [2.54, 5.71, 42.72], [2.6, 3.77, 42.82], [0.28, 1.31, 42.67], [-0.51, 4.58, 41.63], [2.66, 5.47, 40.75], [0.16, 7.79, 40.98], [0.47, 1.3, 40.77], [2.44, 3.57, 41.04], [-1.77, 5.92, 40.82], [0.63, 3.28, 40.61], [1.54, 6.72, 39.46], [-2.9, 4.59, 39.11], [-1.71, 5.83, 38.97], [-0.03, 5.88, 38.78]], "relaxed_positions_A": [[2.09, 2.1, 7.37], [0.0, 8.38, 7.7], [2.1, 2.1, 9.43], [-2.1, 4.19, 9.83], [-0.0, 2.1, 9.83], [-0.0, 8.38, 11.64], [-2.1, 4.19, 13.46], [0.0, 2.1, 13.46], [2.1, 2.1, 13.85], [0.0, 0.0, 15.59], [2.1, 2.1, 15.93], [0.0, 0.0, 18.14], [2.1, 2.1, 18.48], [4.19, 4.19, 20.22], [0.0, 2.1, 20.62], [-2.1, 4.19, 20.62], [2.1, 2.1, 22.42], [0.0, 2.1, 24.23], [-2.1, 4.19, 24.23], [0.0, 0.0, 24.62], [2.1, 2.1, 26.37], [4.19, 4.19, 26.7], [2.1, 2.1, 28.91], [0.0, 0.0, 29.25], [2.1, 2.1, 30.99], [-2.1, 4.19, 31.39], [0.0, 2.1, 31.39], [0.03, -0.05, 33.19], [-2.06, 4.11, 35.14], [0.05, 2.03, 34.87], [2.11, 2.04, 35.4], [4.26, 4.07, 37.14], [1.81, 2.33, 37.5], [-2.1, 2.1, 7.37], [0.0, 4.19, 7.7], [-2.1, 2.1, 9.43], [2.1, 4.19, 9.83], [-0.0, 6.29, 9.83], [-0.0, 4.19, 11.64], [2.1, 4.19, 13.46], [0.0, 6.29, 13.46], [-2.1, 2.1, 13.85], [0.0, 4.19, 15.59], [2.1, 6.29, 15.93], [0.0, 4.19, 18.14], [2.1, 6.29, 18.48], [0.0, 4.19, 20.22], [0.0, 6.29, 20.62], [2.1, 4.19, 20.62], [2.1, 6.29, 22.42], [0.0, 6.29, 24.23], [2.1, 4.19, 24.23], [0.0, 4.19, 24.62], [2.1, 6.29, 26.37], [0.0, 4.19, 26.7], [-2.1, 2.1, 28.91], [0.0, 4.19, 29.25], [2.1, 6.29, 30.99], [2.1, 4.19, 31.39], [0.0, 6.29, 31.39], [0.01, 4.16, 33.2], [2.13, 4.1, 34.87], [0.04, 6.21, 35.14], [-2.01, 1.97, 35.46], [0.06, 4.08, 37.13], [-1.7, 1.65, 37.48], [-3.78, 4.33, 56.67], [-0.02, 1.6, 56.05], [-0.76, 3.13, 56.16], [-2.76, 3.17, 55.59], [1.98, 3.71, 54.46], [0.39, 1.81, 54.32], [0.08, 3.92, 54.45], [-1.91, 6.11, 54.15], [-1.83, 4.2, 54.19], [0.03, 5.92, 54.42], [3.24, 4.83, 53.37], [-1.71, 5.94, 52.36], [0.04, 4.07, 52.51], [0.24, 6.01, 52.43], [-1.91, 3.93, 52.39], [2.16, 6.14, 52.37], [0.33, 7.95, 52.34], [1.2, 2.9, 51.43], [-2.04, 3.77, 50.53], [0.34, 6.15, 50.53], [0.2, 8.1, 50.48], [2.3, 6.0, 50.48], [2.44, 4.05, 50.43], [0.06, 1.67, 50.43], [-0.85, 4.96, 49.52], [2.44, 5.86, 48.61], [0.06, 8.25, 48.61], [0.2, 1.81, 48.56], [2.3, 3.91, 48.56], [-2.04, 6.15, 48.51], [0.34, 3.77, 48.51], [1.25, 7.05, 47.6], [2.15, 3.77, 46.68], [0.34, 1.95, 46.68], [0.2, 3.91, 46.63], [-1.9, 6.0, 46.63], [-1.75, 4.05, 46.58], [0.06, 5.87, 46.58], [3.34, 4.96, 45.67], [-1.76, 5.86, 44.76], [0.06, 4.05, 44.76], [0.2, 6.0, 44.71], [-1.9, 3.91, 44.71], [2.16, 6.15, 44.66], [0.34, 7.96, 44.66], [1.25, 2.86, 43.81], [-2.02, 3.77, 42.81], [0.34, 6.13, 42.81], [0.23, 8.07, 42.76], [2.27, 6.03, 42.79], [2.44, 4.05, 42.81], [0.06, 1.67, 42.81], [-0.79, 4.9, 41.66], [2.47, 5.83, 40.88], [-0.01, 8.31, 40.92], [0.22, 1.82, 41.02], [2.29, 3.89, 41.02], [-2.06, 6.18, 40.67], [0.46, 3.65, 40.8], [1.75, 6.57, 39.2], [-2.03, 4.15, 38.76], [-1.66, 5.79, 38.93], [-0.02, 6.16, 38.77]], "largest_force_eV_per_A": 0.046}, "notes_on_the_results": {"warnings": ["MgAl₂O₄'s bare levels, and so the dipole, are those of its partly filled plane, and may be far from a real surface's. So may the line-up, where the crystals hardly bond.", "The joined cell has rearranged, moving an atom of O in MgAl₂O₄ by 2.7 Å, and another search could end elsewhere.", "The crystals have begun to react or mix, and the values include that. These atoms have lost at least half of their shortest bonds to their own crystal, and are bonded to the other: 1 O of MgAl₂O₄ (from Al to Ba).", "Alone, the slab of MgAl₂O₄ has rearranged, moving an atom of O by 2.8 Å. Its bare levels are that slab's, and the work is measured against it.", "The joined cell is the search's own, and wasn't started again from the lower bare film, so it may not be the lowest. A lower one would have a higher work, and could have another line-up and dipole.", "The comparison with measurements had each search's own bare slabs and joined cell, so it doesn't test a work that is found this way."], "why_null": "Values of valence_offset_eV, conduction_offset_eV, work_of_separation_J_per_m2, shortest_distance_across_A, interface_dipole_eV, alignment and bonding that aren't known to be sound are left out."}, "run_times": ["structure search with the learned potential PET-MAD and D3 (129 atoms): 350 s on 16 vCPUs (AMD EPYC).", "r²SCAN+rVV10 potentials and edges of a bulk crystal in our DFT code, 2 runs (11 to 14 atoms): 4 to 12 s each on 16 vCPUs (AMD EPYC).", "HSE06 band edges of a bulk crystal in our DFT code, 2 runs (11 to 14 atoms): 8 to 11 s each on 16 vCPUs (AMD EPYC, Intel Xeon).", "r²SCAN+rVV10 relaxation of a slab in our DFT code, 3 runs (63 to 129 atoms): 81 to 1,195 s each on 16 vCPUs (Intel Xeon).", "r²SCAN+rVV10 single point of a slab in our DFT code, 3 runs (63 to 129 atoms): 33 to 269 s each on 16 vCPUs (Intel Xeon).", "r²SCAN+rVV10 relaxation of the film that starts from the table's slab in our DFT code (63 atoms): 281 s on 16 vCPUs (Intel Xeon).", "r²SCAN+rVV10 single point of the film that starts from the table's slab in our DFT code (63 atoms): 46 s on 16 vCPUs (Intel Xeon).", "HSE06 band edges of Ba₃In₂O₆, at listed points and over the zone, in our DFT code (11 atoms): 17 s on 16 vCPUs (Intel Xeon).", "HSE06 band edges of MgAl₂O₄, at listed points and over the zone, in our DFT code (14 atoms): 17 s on 16 vCPUs (AMD EPYC)."]}